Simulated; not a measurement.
{"material": "P6₃/mmc LaSeF(10-10) on Pnma Sb₂Se₃(100)", "family": "junctions of semiconductors and insulators", "design": {"substrate": "Sb2Se3", "film": "LaSeF", "fit": 1}, "method": "One abrupt interface between two stoichiometric slabs in vacuum, at 0 K, with the film strained to the substrate. Each crystal was relaxed beforehand in r²SCAN+rVV10 in VASP. The learned potential PET-MAD ranked its faces and endings, and with D3 chose the arrangement, and but for a ferromagnet set the film's thinning and inner displacements and each slab's far face, which DFT holds as they are. r²SCAN+rVV10 in our DFT code (PAW, 480 eV, dipole correction) relaxed up to 6 Å on each side of the interface, and the same atoms of each slab alone, for up to three pairs of endings. The values are those of the pair with the highest work of separation less what its two cuts cost in the potential. Band edges are those of the unstrained bulk crystals in HSE06, plus any spin–orbit shift from r²SCAN in VASP, lined up by the atoms' potentials in each slab's middle, and followed to the interface along any field there.", "check_against_measurements": {"summary": "The valence offsets were compared with published measurements on 103 pairs, whatever face was measured, and the conduction offsets on 40, many of them derived from measured gaps. They were 0.91 and 0.93 eV off (root mean square). Half of the valence offsets were within 0.38 eV, but 19 missed by over 1 eV, and the worst by 3.9 eV. Sorted afterwards, those with a face that is said to be made neutral by a partly filled plane, or with a warning of a field, did no better than predicting no change, and those with a gap of over 6 eV were about 1.2 eV off. The work and the dipole are unchecked. About a fifth of the library was added after this comparison: most of its magnets, ordered alloys and semimetals, every crystal of over 24 atoms, and those with Pr, Nd or a noble gas.", "properties": {"valence offset": {"bar": "missed, with a mean error in a change of 0.92 eV, against a bar of 0.35 and 1.76 for predicting no change", "least_change_taken_as_resolved": "0.95 eV"}, "conduction offset": {"bar": "missed, with a mean error in a change of 0.70 eV, against a bar of 0.35 and 1.42 for predicting no change", "least_change_taken_as_resolved": "0.95 eV"}}}, "warnings": ["Nothing tests whether the two crystals would react, or whether this interface could be grown. Other faces, endings or oxygen contents can give very different values."], "substrate": {"formula": "Sb2Se3", "space_group": "Pnma", "lattice_lengths_A": [11.993, 3.991, 11.636], "face": "(100)", "cells_in_the_ending": 1, "outer_planes_before_relaxing": "Se, SbSe at 0.9 Å, SbSe at 2.0 Å, SbSe at 3.0 Å", "hse06_gap_eV": 1.34, "spin_orbit_coupling_included": true, "bare_ionisation_energy_eV": 5.47, "bare_electron_affinity_eV": 4.13}, "film": {"formula": "LaSeF", "space_group": "P6_3/mmc", "lattice_lengths_A": [4.205, 4.205, 8.193], "face": "(10-10)", "cells_in_the_ending": 1, "outer_planes_before_relaxing": "F, La at 1.2 Å, Se₂ at 2.4 Å", "hse06_gap_eV": 2.45, "spin_orbit_coupling_included": true, "bare_ionisation_energy_eV": 5.52, "bare_electron_affinity_eV": 3.07}, "fit": "4 cells of LaSeF(10-10) on 3 of Sb₂Se₃(100), with [2-423] along [001], in 139.3 Å² and 240 atoms; the film is strained by +2.5% and −1.4% in the plane and +0.1% along its normal", "values": {"valence_offset_eV": 0.14, "conduction_offset_eV": 1.24, "work_of_separation_J_per_m2": 0.2, "shortest_distance_across_A": 2.71, "interface_dipole_eV": 0.18, "alignment": "between types I and II, as the two valence edges are nearly level"}, "standard_errors": {}, "definitions": {"valence_offset_eV": "The film's valence edge less the substrate's.", "conduction_offset_eV": "The film's conduction edge less the substrate's.", "work_of_separation_J_per_m2": "The energy to part the interface into two relaxed slabs, with the film still strained.", "shortest_distance_across_A": "The shortest distance between an atom of the substrate and one of the film.", "interface_dipole_eV": "How far joining raises the film's levels against the substrate's, from where a common vacuum level puts them."}, "search": ["the learned potential PET-MAD, with D3's dispersion, relaxed 32 placings, and has a work of separation of 0.24 J/m² for this one", "Sb₂Se₃ ends, before relaxing and in one cell of its face, in Se, SbSe at 0.9 Å, SbSe at 2.0 Å, SbSe at 3.0 Å", "LaSeF ends, before relaxing and in one cell of its face, in F, La at 1.2 Å, Se₂ at 2.4 Å"], "other_endings": [], "bonding": "shortest distance across 2.71 Å (F–Se, the film's atom first); contacts within 1.17 times their covalent radii and 0.7 Å of both atoms' shortest: La–Se 1.4 per nm² at 3.20–3.39 Å", "structure": {"cell_A": [[0.0, 11.636, 0.0], [-11.974, 0.0, 0.0], [0.0, 0.0, 57.6]], "symbols": "Se Sb Se Se Sb Sb Se Se Sb Se Se Sb Se Se Sb Sb Se Se Sb Se Se Sb Se Se Sb Sb Se Se Sb Se Se Sb Se Se Sb Sb Se Se Sb Se Se Sb Se Se Sb Sb Se Se Sb Se Se Sb Se Se Sb Sb Se Se Sb Se Se Sb Se Se Sb Sb Se Se Sb Se Se Sb Se Se Sb Sb Se Se Sb Se Se Sb Se Se Sb Sb Se Se Sb Se Se Sb Se Se Sb Sb Se Se Sb Se Se Sb Se Se Sb Sb Se Se Sb Se Se Sb Se Se Sb Sb Se Se Sb Se F La Se Se La F La F Se Se La F La F Se Se La F La F Se Se La F La F Se Se La F F La Se Se La F La F Se Se La F La F Se Se La F La F Se Se La F La F Se Se La F F La Se Se La F La F Se Se La F La F Se Se La F La F Se Se La F La F Se Se La F F La Se Se La F La F Se Se La F La F Se Se La F La F Se Se La F La F Se Se La F", "substrate_atoms": 120, "positions_from_the_learned_potential_A": [[-6.99, 2.22, 6.84], [-5.0, 0.53, 7.71], [-5.0, 5.28, 7.66], [-6.99, 10.08, 8.83], [-6.99, 4.04, 8.9], [-4.99, 7.88, 9.82], [-4.99, 1.49, 10.09], [-6.99, 6.42, 10.92], [-6.99, 11.21, 11.16], [-4.99, 9.39, 11.99], [-6.99, 3.57, 12.94], [-4.99, 5.38, 13.72], [-4.99, 0.63, 13.93], [-6.99, 7.3, 14.82], [-6.99, 2.0, 15.1], [-4.99, 9.64, 15.82], [-4.99, 4.33, 16.1], [-6.99, 11.0, 16.99], [-6.99, 6.26, 17.21], [-4.99, 8.07, 17.98], [-6.99, 2.25, 18.94], [-4.99, 0.44, 19.72], [-4.99, 5.18, 19.93], [-6.99, 10.15, 20.82], [-6.99, 3.82, 21.1], [-4.99, 7.81, 21.82], [-4.99, 1.49, 22.1], [-6.99, 6.45, 22.99], [-6.99, 11.2, 23.2], [-4.99, 9.39, 23.98], [-6.86, 3.52, 24.86], [-4.94, 5.4, 25.73], [-4.88, 0.56, 26.04], [-6.98, 7.28, 26.84], [-6.95, 2.08, 27.06], [-5.0, 9.88, 28.04], [-4.92, 4.28, 28.1], [-7.1, 11.15, 29.18], [-7.01, 6.4, 29.27], [-5.04, 8.02, 30.06], [-3.0, 2.22, 6.84], [-1.01, 0.53, 7.71], [-1.0, 5.28, 7.66], [-2.99, 10.08, 8.83], [-3.0, 4.04, 8.9], [-1.0, 7.88, 9.82], [-1.0, 1.49, 10.09], [-3.0, 6.42, 10.92], [-3.0, 11.21, 11.16], [-1.0, 9.39, 11.99], [-2.99, 3.57, 12.94], [-1.0, 5.38, 13.72], [-1.0, 0.63, 13.93], [-2.99, 7.3, 14.82], [-2.99, 2.0, 15.1], [-1.0, 9.64, 15.82], [-1.0, 4.33, 16.1], [-2.99, 11.0, 16.99], [-2.99, 6.26, 17.21], [-1.0, 8.07, 17.98], [-2.99, 2.25, 18.94], [-1.0, 0.44, 19.72], [-1.0, 5.18, 19.93], [-2.99, 10.15, 20.82], [-2.99, 3.82, 21.1], [-1.0, 7.81, 21.82], [-1.0, 1.49, 22.1], [-2.99, 6.45, 22.99], [-2.99, 11.2, 23.2], [-1.0, 9.39, 23.98], [-2.95, 3.56, 24.93], [-0.93, 5.45, 25.69], [-0.98, 0.62, 26.02], [-2.98, 7.35, 26.82], [-3.02, 2.14, 27.12], [-0.96, 10.13, 27.81], [-0.97, 4.36, 28.07], [-2.95, 11.04, 29.33], [-2.87, 6.26, 29.13], [-0.73, 7.9, 29.82], [-10.98, 2.22, 6.84], [-8.99, 0.53, 7.71], [-8.99, 5.28, 7.66], [-10.98, 10.08, 8.83], [-10.98, 4.04, 8.9], [-8.99, 7.88, 9.82], [-8.98, 1.49, 10.09], [-10.98, 6.42, 10.92], [-10.98, 11.21, 11.16], [-8.98, 9.39, 11.99], [-10.98, 3.57, 12.94], [-8.98, 5.38, 13.72], [-8.98, 0.63, 13.93], [-10.98, 7.3, 14.82], [-10.98, 2.0, 15.1], [-8.98, 9.64, 15.82], [-8.98, 4.33, 16.1], [-10.98, 11.0, 16.99], [-10.98, 6.26, 17.21], [-8.98, 8.07, 17.98], [-10.98, 2.25, 18.94], [-8.98, 0.44, 19.72], [-8.98, 5.18, 19.93], [-10.98, 10.15, 20.82], [-10.98, 3.82, 21.1], [-8.98, 7.81, 21.82], [-8.98, 1.49, 22.1], [-10.98, 6.45, 22.99], [-10.98, 11.2, 23.2], [-8.98, 9.39, 23.98], [-10.99, 3.57, 24.9], [-8.9, 5.39, 25.68], [-8.96, 0.64, 25.96], [-10.85, 7.28, 26.62], [-10.86, 2.11, 27.1], [-9.03, 9.86, 27.96], [-8.86, 4.13, 27.98], [-10.96, 11.16, 29.24], [-10.85, 6.27, 29.01], [-8.98, 8.08, 30.06], [-5.44, 5.33, 50.76], [-6.94, 6.78, 49.54], [-6.94, 3.84, 48.39], [-3.96, 6.82, 48.39], [-3.96, 9.7, 47.22], [-6.95, 6.79, 47.18], [-8.44, 8.25, 45.98], [-5.45, 11.15, 45.97], [-8.45, 5.33, 44.76], [-5.45, 8.25, 44.76], [-2.45, 8.25, 43.55], [-5.45, 5.34, 43.55], [-6.94, 6.79, 42.33], [-3.95, 9.7, 42.34], [-6.94, 3.89, 41.12], [-3.95, 6.8, 41.12], [-3.95, 9.7, 39.91], [-6.94, 6.79, 39.91], [-8.44, 8.25, 38.69], [-5.45, 11.15, 38.69], [-8.45, 5.34, 37.48], [-5.47, 8.24, 37.49], [-2.47, 8.25, 36.26], [-5.49, 5.31, 36.29], [-6.93, 6.79, 35.0], [-3.98, 9.7, 35.06], [-9.95, 6.81, 33.84], [-6.98, 9.69, 33.79], [-4.02, 9.79, 32.67], [-5.35, 11.37, 31.51], [-2.45, 2.42, 50.76], [-3.95, 3.87, 49.54], [-3.95, 0.94, 48.39], [-0.97, 3.91, 48.39], [-0.96, 6.79, 47.22], [-3.95, 3.88, 47.18], [-5.44, 5.34, 45.98], [-2.46, 8.24, 45.97], [-5.46, 2.42, 44.76], [-2.45, 5.34, 44.76], [-11.43, 5.34, 43.55], [-2.45, 2.43, 43.55], [-3.95, 3.89, 42.33], [-0.96, 6.79, 42.34], [-3.95, 0.98, 41.12], [-0.95, 3.89, 41.12], [-0.95, 6.8, 39.91], [-3.95, 3.88, 39.91], [-5.44, 5.34, 38.69], [-2.46, 8.24, 38.69], [-5.45, 2.43, 37.49], [-2.47, 5.33, 37.5], [-11.43, 5.33, 36.27], [-2.44, 2.44, 36.3], [-3.94, 3.89, 35.04], [-0.96, 6.79, 35.11], [-6.96, 3.93, 33.79], [-3.98, 6.71, 33.92], [-0.94, 6.81, 32.73], [-2.6, 8.25, 31.75], [-11.43, 11.14, 50.76], [-0.95, 0.96, 49.54], [-0.96, 9.66, 48.39], [-9.95, 1.0, 48.39], [-9.94, 3.88, 47.22], [-0.96, 0.97, 47.18], [-2.45, 2.43, 45.98], [-11.44, 5.33, 45.97], [-2.46, 11.15, 44.76], [-11.43, 2.43, 44.76], [-8.44, 2.43, 43.55], [-11.44, 11.15, 43.55], [-0.95, 0.98, 42.33], [-9.94, 3.88, 42.34], [-0.96, 9.71, 41.12], [-9.94, 0.98, 41.12], [-9.94, 3.89, 39.91], [-0.96, 0.97, 39.91], [-2.45, 2.43, 38.69], [-11.44, 5.34, 38.69], [-2.46, 11.16, 37.49], [-11.43, 2.42, 37.49], [-8.43, 2.43, 36.26], [-11.42, 11.16, 36.28], [-0.97, 0.97, 35.03], [-9.93, 3.87, 35.07], [-3.94, 1.04, 33.92], [-0.96, 3.85, 33.87], [-9.93, 3.85, 32.69], [-11.44, 5.24, 31.48], [-8.44, 8.24, 50.76], [-9.93, 9.69, 49.54], [-9.94, 6.75, 48.39], [-6.95, 9.73, 48.39], [-6.95, 0.97, 47.22], [-9.94, 9.69, 47.18], [-11.43, 11.16, 45.98], [-8.44, 2.43, 45.97], [-11.45, 8.24, 44.76], [-8.44, 11.16, 44.76], [-5.44, 11.16, 43.55], [-8.44, 8.24, 43.55], [-9.93, 9.7, 42.33], [-6.95, 0.97, 42.34], [-9.94, 6.8, 41.12], [-6.94, 9.7, 41.12], [-6.94, 0.98, 39.91], [-9.94, 9.7, 39.91], [-11.43, 11.16, 38.69], [-8.44, 2.43, 38.69], [-11.42, 8.25, 37.49], [-8.45, 11.15, 37.48], [-5.46, 11.17, 36.25], [-8.44, 8.25, 36.26], [-9.95, 9.69, 35.0], [-6.96, 0.98, 35.03], [-0.93, 9.74, 33.89], [-9.95, 0.94, 33.83], [-7.02, 0.98, 32.63], [-8.49, 2.43, 31.42]], "relaxed_positions_A": [[-6.99, 2.22, 6.84], [-5.0, 0.53, 7.71], [-5.0, 5.28, 7.66], [-6.99, 10.08, 8.83], [-6.99, 4.04, 8.9], [-4.99, 7.88, 9.82], [-4.99, 1.49, 10.09], [-6.99, 6.42, 10.92], [-6.99, 11.21, 11.16], [-4.99, 9.39, 11.99], [-6.99, 3.57, 12.94], [-4.99, 5.38, 13.72], [-4.99, 0.63, 13.93], [-6.99, 7.3, 14.82], [-6.99, 2.0, 15.1], [-4.99, 9.64, 15.82], [-4.99, 4.33, 16.1], [-6.99, 11.0, 16.99], [-6.99, 6.26, 17.21], [-4.99, 8.07, 17.98], [-6.99, 2.25, 18.94], [-4.99, 0.44, 19.72], [-4.99, 5.18, 19.93], [-6.99, 10.15, 20.82], [-6.99, 3.82, 21.1], [-4.99, 7.81, 21.82], [-4.99, 1.49, 22.1], [-6.99, 6.45, 22.99], [-6.99, 11.2, 23.2], [-4.99, 9.39, 23.98], [-6.84, 3.51, 24.83], [-4.94, 5.37, 25.71], [-4.87, 0.58, 26.0], [-6.97, 7.27, 26.77], [-6.94, 2.08, 27.04], [-4.99, 9.88, 27.94], [-4.92, 4.29, 28.07], [-7.05, 11.14, 29.12], [-6.99, 6.45, 29.22], [-5.03, 8.06, 29.98], [-3.0, 2.22, 6.84], [-1.01, 0.53, 7.71], [-1.0, 5.28, 7.66], [-2.99, 10.08, 8.83], [-3.0, 4.04, 8.9], [-1.0, 7.88, 9.82], [-1.0, 1.49, 10.09], [-3.0, 6.42, 10.92], [-3.0, 11.21, 11.16], [-1.0, 9.39, 11.99], [-2.99, 3.57, 12.94], [-1.0, 5.38, 13.72], [-1.0, 0.63, 13.93], [-2.99, 7.3, 14.82], [-2.99, 2.0, 15.1], [-1.0, 9.64, 15.82], [-1.0, 4.33, 16.1], [-2.99, 11.0, 16.99], [-2.99, 6.26, 17.21], [-1.0, 8.07, 17.98], [-2.99, 2.25, 18.94], [-1.0, 0.44, 19.72], [-1.0, 5.18, 19.93], [-2.99, 10.15, 20.82], [-2.99, 3.82, 21.1], [-1.0, 7.81, 21.82], [-1.0, 1.49, 22.1], [-2.99, 6.45, 22.99], [-2.99, 11.2, 23.2], [-1.0, 9.39, 23.98], [-2.93, 3.55, 24.91], [-0.92, 5.45, 25.68], [-0.98, 0.63, 25.99], [-2.96, 7.33, 26.8], [-3.0, 2.14, 27.1], [-0.96, 10.07, 27.78], [-0.96, 4.38, 28.06], [-2.95, 11.0, 29.26], [-2.86, 6.31, 29.14], [-0.72, 7.96, 29.81], [-10.98, 2.22, 6.84], [-8.99, 0.53, 7.71], [-8.99, 5.28, 7.66], [-10.98, 10.08, 8.83], [-10.98, 4.04, 8.9], [-8.99, 7.88, 9.82], [-8.98, 1.49, 10.09], [-10.98, 6.42, 10.92], [-10.98, 11.21, 11.16], [-8.98, 9.39, 11.99], [-10.98, 3.57, 12.94], [-8.98, 5.38, 13.72], [-8.98, 0.63, 13.93], [-10.98, 7.3, 14.82], [-10.98, 2.0, 15.1], [-8.98, 9.64, 15.82], [-8.98, 4.33, 16.1], [-10.98, 11.0, 16.99], [-10.98, 6.26, 17.21], [-8.98, 8.07, 17.98], [-10.98, 2.25, 18.94], [-8.98, 0.44, 19.72], [-8.98, 5.18, 19.93], [-10.98, 10.15, 20.82], [-10.98, 3.82, 21.1], [-8.98, 7.81, 21.82], [-8.98, 1.49, 22.1], [-10.98, 6.45, 22.99], [-10.98, 11.2, 23.2], [-8.98, 9.39, 23.98], [-10.99, 3.56, 24.87], [-8.91, 5.37, 25.65], [-8.96, 0.66, 25.92], [-10.84, 7.27, 26.6], [-10.88, 2.11, 27.07], [-9.0, 9.88, 27.89], [-8.87, 4.15, 27.94], [-10.95, 11.13, 29.18], [-10.84, 6.31, 29.02], [-8.95, 8.13, 30.0], [-5.47, 5.34, 50.79], [-6.96, 6.79, 49.57], [-6.97, 3.85, 48.42], [-3.98, 6.83, 48.42], [-3.98, 9.71, 47.25], [-6.97, 6.79, 47.22], [-8.46, 8.25, 46.01], [-5.48, 11.16, 46.0], [-8.48, 5.34, 44.79], [-5.47, 8.26, 44.79], [-2.48, 8.26, 43.58], [-5.47, 5.34, 43.58], [-6.97, 6.8, 42.36], [-3.98, 9.71, 42.37], [-6.97, 3.9, 41.15], [-3.97, 6.8, 41.15], [-3.97, 9.71, 39.94], [-6.97, 6.8, 39.94], [-8.46, 8.26, 38.72], [-5.47, 11.16, 38.72], [-8.47, 5.35, 37.5], [-5.48, 8.25, 37.5], [-2.49, 8.26, 36.3], [-5.51, 5.32, 36.31], [-6.96, 6.8, 35.07], [-3.99, 9.71, 35.09], [-9.96, 6.82, 33.82], [-6.99, 9.69, 33.81], [-4.03, 9.77, 32.73], [-5.39, 11.33, 31.53], [-2.47, 2.43, 50.79], [-3.97, 3.88, 49.57], [-3.98, 0.94, 48.42], [-0.99, 3.92, 48.42], [-0.99, 6.8, 47.25], [-3.98, 3.88, 47.22], [-5.47, 5.35, 46.01], [-2.48, 8.25, 46.0], [-5.48, 2.43, 44.79], [-2.48, 5.35, 44.79], [-11.46, 5.35, 43.58], [-2.48, 2.44, 43.58], [-3.97, 3.89, 42.36], [-0.98, 6.8, 42.37], [-3.97, 0.99, 41.15], [-0.98, 3.89, 41.15], [-0.98, 6.8, 39.94], [-3.98, 3.89, 39.94], [-5.47, 5.35, 38.72], [-2.48, 8.25, 38.72], [-5.47, 2.44, 37.51], [-2.49, 5.34, 37.51], [-11.45, 5.34, 36.3], [-2.46, 2.45, 36.31], [-3.97, 3.9, 35.09], [-0.97, 6.81, 35.13], [-6.98, 3.94, 33.8], [-4.0, 6.73, 33.92], [-0.98, 6.82, 32.79], [-2.63, 8.23, 31.71], [-11.46, 11.15, 50.79], [-0.98, 0.97, 49.57], [-0.98, 9.67, 48.42], [-9.97, 1.01, 48.42], [-9.97, 3.89, 47.25], [-0.98, 0.98, 47.22], [-2.48, 2.44, 46.01], [-11.46, 5.34, 46.0], [-2.49, 11.16, 44.79], [-11.46, 2.44, 44.79], [-8.46, 2.44, 43.58], [-11.46, 11.16, 43.58], [-0.98, 0.99, 42.36], [-9.96, 3.89, 42.37], [-0.98, 9.71, 41.15], [-9.96, 0.99, 41.15], [-9.96, 3.89, 39.94], [-0.98, 0.98, 39.94], [-2.48, 2.44, 38.72], [-11.46, 5.34, 38.72], [-2.47, 11.17, 37.5], [-11.45, 2.43, 37.5], [-8.46, 2.43, 36.3], [-11.45, 11.17, 36.3], [-0.99, 0.98, 35.08], [-9.95, 3.88, 35.09], [-3.97, 1.05, 33.9], [-0.98, 3.86, 33.85], [-9.96, 3.85, 32.74], [-11.45, 5.26, 31.46], [-8.46, 8.24, 50.79], [-9.96, 9.7, 49.57], [-9.96, 6.76, 48.42], [-6.98, 9.74, 48.42], [-6.97, 0.98, 47.25], [-9.97, 9.7, 47.22], [-11.46, 11.16, 46.01], [-8.47, 2.43, 46.0], [-11.47, 8.25, 44.79], [-8.47, 11.17, 44.79], [-5.47, 11.17, 43.58], [-8.47, 8.25, 43.58], [-9.96, 9.71, 42.36], [-6.97, 0.98, 42.37], [-9.96, 6.8, 41.15], [-6.97, 9.71, 41.15], [-6.97, 0.99, 39.94], [-9.96, 9.71, 39.94], [-11.46, 11.17, 38.72], [-8.47, 2.43, 38.72], [-11.45, 8.26, 37.51], [-8.47, 11.16, 37.49], [-5.48, 11.18, 36.29], [-8.47, 8.26, 36.28], [-9.97, 9.71, 35.06], [-6.98, 1.0, 35.06], [-0.96, 9.75, 33.87], [-9.97, 0.94, 33.83], [-7.0, 1.0, 32.69], [-8.49, 2.45, 31.43]], "largest_force_eV_per_A": 0.033}, "run_times": ["structure search with the learned potential PET-MAD and D3 (240 atoms): 362 s on 16 vCPUs (AMD EPYC).", "r²SCAN+rVV10 potentials and edges of a bulk crystal in our DFT code, 2 runs (6 to 20 atoms): 6 to 27 s each on 16 vCPUs (AMD EPYC).", "HSE06 band edges of a bulk crystal in our DFT code, 2 runs (6 to 20 atoms): 10 to 43 s each on 16 vCPUs (AMD EPYC).", "r²SCAN+rVV10 relaxation of a slab in our DFT code (240 atoms): 804 s on 60 vCPUs (AMD EPYC).", "r²SCAN+rVV10 single point of a slab in our DFT code, 3 runs (120 to 240 atoms): 101 to 539 s each on 16 vCPUs (AMD EPYC, Intel Xeon).", "r²SCAN+rVV10 relaxation of a slab in our DFT code, 2 runs (120 atoms): 389 to 591 s each on 16 vCPUs (Intel Xeon).", "r²SCAN+rVV10 relaxation of a slab in our DFT code, with no result as it stopped with an error, 2 runs: 417 to 816 s each on 16 vCPUs (AMD EPYC, Intel Xeon)."]}